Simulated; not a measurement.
{"formula": "Y4Ir2InGe4", "space_group": "C2/m", "property": "Bader charges", "method": {"name": "r²SCAN, with Bader's analysis of the density", "program": "our DFT code", "known_error": "In our tests on over 100 crystals, our DFT code's and VASP's mean charges of an element differed by 0.01 e in the median, and by about 0.3 e at most, in perchlorates, where our DFT code's match a calculation with all the electrons."}, "notes": ["Sites are numbered by element in the order of the structure's list, and are given only where an element's atoms differ by 0.05 e or more.", "A Bader charge is not an oxidation state: in a salt it's usually smaller, and in an alloy it also counts how the atoms share the space.", "Our own script averages the atoms' charges, and gives any maximum of the density on a bond between two like atoms of a non-metal or metalloid to those atoms.", "Electrons between the atoms, as in an electride, count as an atom's unless the density has a maximum there.", "The values leave out spin–orbit coupling."], "values": {"mean_charges_e": {"Y": 1.62, "Ir": -1.34, "In": -0.64, "Ge": -0.79}, "charges_of_unlike_sites_e": {"Ge1": -1.05, "Ge2": -0.53}, "mean_basin_volumes_Å3": {"Y": 15.8, "Ir": 23.5, "In": 29.1, "Ge": 21.5}}, "structure": {"cell": {"a": 15.726, "b": 4.273, "c": 7.002, "beta": 106.84}, "sites": [["Y", "4i", 0.3454, 0, 0.0697], ["Y", "4i", 0.4131, 0, 0.6159], ["Ir", "4i", 0.2194, 0, 0.6288], ["In", "2a", 0, 0, 0], ["Ge", "4i", 0.0644, 0, 0.6589], ["Ge", "4i", 0.2006, 0, 0.2559]], "relaxed_in": "r²SCAN", "starting_structure": "a guess, made by putting other elements into another crystal's structure, and relaxing or resizing it with learned potentials"}, "ground_state": {"method": "r²SCAN", "program": "our DFT code", "energy_above_hull_meV_per_atom": 17, "magnetic_order": "none"}, "run_times": {"this_property": ["Our DFT code, r²SCAN single point with Bader charges (11 atoms, 432 k-points): 29 s on 16 vCPUs (Intel Xeon)."]}}